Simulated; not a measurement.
{"title": "Ordered monolayers of R–NH₂ (R = butyl) on bare tetragonal SrTiO₃(001), TiO₂-ended", "method": "Plane-wave PAW DFT in VASP 6.6.1, at 0 K with no vibrations. rev-vdW-DF2 relaxed the structures, and r²SCAN+rVV10, optB88-vdW and BEEF-vdW are single points on those. The three vdW-DFs use VASP's recommended PAW datasets at 500 eV, and r²SCAN+rVV10 harder ones at 600 eV. The single points have real-space projectors, a dipole correction and on a metal a finer mesh of k-points than the relaxations. Smearing is Gaussian, of 0.15 eV on a metal and otherwise 0.03, and energies are extrapolated to none. At each density, rigid molecules with extended chains were packed from random starts, the learned potential PET-MAD-S with D3 relaxed and varied the best of those, and DFT relaxed the lowest few. The free molecule is the lowest of up to four conformers, with its chain extended. A second search on the potential began from the lowest arrangements of the heads and their protons that it had found with ethyl tails.", "known_errors": "This kind of calculation missed our marks against measured monolayers, each of which was compared at its measured density, or else at the one with the lowest energy per molecule. For 33 layers the change of work function was off by 0.5 to 0.6 eV (69 to 87%, by the functional), mostly too negative, which is about as poor as guessing one value. Only 8 of those were measured from a clean face, and there rev-vdW-DF2 was off by 0.4 eV (56%). The tilts of 22 were off by 23° (109%), mostly too large. The thicknesses of 13 were off by 18%, and the densities of 18 by 19%, both mostly too small. The energies are unchecked. A second, harder search of 55 random layers found a packing over 0.1 eV lower for 3 of them, by up to 0.3 eV (16%). It moved their changes of work function, which depend strongly on the packing, by about 0.14 eV (12%) on average, and by up to 1.6 eV. Finer k-points moved 16 layers' energies by at most 0.02 eV (0.3% on average). The layer is a perfect crystal with at most three molecules in its cell, on a flat face. So small a cell can space the heads unevenly, which overstates a layer's crowding. A real layer has disordered chains, domains and pinholes, and may rebuild the face, as thiolates do on Cu, Ag and Au by binding adatoms. The search started from the stated form of the head, with acidic protons free to move, so another form may be lower. No barrier to forming the layer, or to its falling apart, was calculated. The energies leave out the entropy that a gas loses on binding, and any solvent, so they don't by themselves say which density forms. ", "face": {"name": "bare tetragonal SrTiO₃(001), TiO₂-ended", "made": "The slab was cut from the bulk crystal, with 5 planes, of which the lowest 2 are held. Its back is bare and relaxed. It keeps the lattice constants of r²SCAN+rVV10, and was relaxed again in each layer's own cell.", "caveat": "This slab is the plain cut of the crystal's low-temperature form, and leaves out any reconstruction of the real face."}, "molecule": {"formula": "C₄H₁₁N", "smiles": "NCCCC", "R": "butyl"}, "equation": "R–NH₂ → RNH₂*", "notation": "* marks what is on the face, and a negative energy is downhill from the clean face and the gas. A tilt is from the face's normal, and the thickness runs from the clean face's highest atom to each molecule's highest, both other than H, and is averaged over the cell's molecules. The change of work function is that of the vacuum level over the face, against that under the slab. It leaves out band bending.", "layers": [{"molecules_per_nm²": 4.95, "area_per_molecule_Å²": 20.2, "molecules_in_the_cell": 3, "k_points": "3×2", "energy_of_the_equation_per_molecule_eV": {"rev-vdW-DF2": -1.29, "r²SCAN+rVV10": -1.41, "optB88-vdW": -1.49, "BEEF-vdW": -1.0}, "energy_per_area_in_rev-vdW-DF2_eV_per_nm²": -6.4, "change_of_work_function_eV": {"rev-vdW-DF2": -2.85, "r²SCAN+rVV10": -2.86, "optB88-vdW": -2.86, "BEEF-vdW": -2.85}, "tilt_of_each_tail_degrees": [21, 27, 22], "thickness_Å": 6.7, "gauche_bonds_within_the_cell's_tails": 0, "each_molecule's_bonds_to_the_face_Å": ["N–Ti 2.25", "N–Ti 2.31", "N–Ti 2.30"], "packings_relaxed_with_the_potential": 236, "DFT's_other_packings_above_it_eV_per_molecule": [0.04, 0.05]}, {"molecules_per_nm²": 3.3, "area_per_molecule_Å²": 30.3, "molecules_in_the_cell": 1, "k_points": "3×3", "energy_of_the_equation_per_molecule_eV": {"rev-vdW-DF2": -1.44, "r²SCAN+rVV10": -1.58, "optB88-vdW": -1.65, "BEEF-vdW": -1.13}, "energy_per_area_in_rev-vdW-DF2_eV_per_nm²": -4.8, "change_of_work_function_eV": {"rev-vdW-DF2": -2.11, "r²SCAN+rVV10": -2.11, "optB88-vdW": -2.12, "BEEF-vdW": -2.12}, "tilt_of_each_tail_degrees": [68], "thickness_Å": 4.3, "gauche_bonds_within_the_cell's_tails": 0, "each_molecule's_bonds_to_the_face_Å": ["N–Ti 2.23"], "packings_relaxed_with_the_potential": 193, "DFT's_other_packings_above_it_eV_per_molecule": [0.0, 0.04, 0.06]}], "between_the_densities": {"molecules_per_nm²_with_the_lowest_energy_per_molecule": {"rev-vdW-DF2": 3.3, "r²SCAN+rVV10": 3.3, "optB88-vdW": 3.3, "BEEF-vdW": 3.3}, "one_density_is_within_0.05_eV_of_the_lowest_in_every_method": true, "energy_of_each_added_molecule_eV": {"from 3.30 to 4.95 per nm²": {"rev-vdW-DF2": -1.0, "r²SCAN+rVV10": -1.1, "optB88-vdW": -1.2, "BEEF-vdW": -0.8}}, "note": "An added molecule's energy is a small difference between two layers, which magnifies their errors several times."}, "structure_of_one_layer": {"molecules_per_nm²": 4.95, "cell_Å": [[5.502, 0.0, 0.0], [0.0, 11.005, 0.0], [0.0, 0.0, 36.0]], "atoms_Å": ["Ti 2.75 2.67 1.09 held", "Ti 5.50 10.92 1.09 held", "O 1.37 1.44 1.02 held", "O 4.13 4.18 1.00 held", "O 4.11 1.43 1.01 held", "O 1.38 4.19 1.01 held", "Sr 5.50 2.71 2.84 held", "Sr 2.74 10.96 2.84 held", "O 2.76 2.79 2.94 held", "O 5.49 0.02 2.94 held", "Ti 5.48 10.95 4.93", "Ti 2.76 2.70 4.88", "O 3.96 4.30 4.92", "O 1.53 1.25 4.90", "O 1.23 4.00 4.93", "O 4.29 1.56 4.89", "Sr 2.74 10.99 6.95", "Sr 5.51 2.78 6.93", "O -0.04 0.04 6.90", "O 2.78 2.69 6.87", "Ti 2.77 2.80 8.70", "Ti 5.50 11.13 8.82", "O 1.36 1.37 8.87", "O 4.16 4.04 8.81", "O 4.08 1.31 8.95", "O 1.44 4.08 8.82", "Ti 2.75 8.17 1.09 held", "Ti 5.50 5.42 1.09 held", "O 1.37 6.94 1.02 held", "O 4.13 9.68 1.00 held", "O 4.11 6.93 1.01 held", "O 1.38 9.69 1.01 held", "Sr 5.50 8.21 2.84 held", "Sr 2.74 5.46 2.84 held", "O 2.76 8.29 2.94 held", "O 5.49 5.52 2.94 held", "Ti 5.48 5.45 4.94", "Ti 2.75 8.19 4.94", "O 3.96 9.82 4.92", "O 1.53 6.75 4.91", "O 1.22 9.51 4.95", "O 4.29 7.06 4.91", "Sr 2.72 5.53 6.98", "Sr 5.50 8.26 6.99", "O -0.03 5.49 6.88", "O 2.77 8.23 6.89", "Ti 2.74 8.37 8.81", "Ti 5.45 5.58 8.81", "O 1.32 6.84 8.81", "O 4.14 9.56 8.88", "O 4.08 6.79 8.89", "O 1.38 9.61 8.82", "N 5.49 -0.24 11.04", "C 6.67 0.06 11.86", "C 6.60 -0.53 13.27", "C 7.77 -0.15 14.17", "C 7.67 -0.76 15.56", "H 4.64 0.22 11.39", "H 5.30 -1.24 10.96", "H 6.79 1.15 11.90", "H 7.55 -0.32 11.30", "H 5.66 -0.21 13.75", "H 6.53 -1.64 13.20", "H 7.82 0.96 14.24", "H 8.72 -0.46 13.69", "H 6.76 -0.41 16.08", "H 7.61 -1.86 15.51", "H 8.53 -0.49 16.19", "N 5.82 5.11 11.04", "C 5.03 4.05 11.70", "C 5.52 3.72 13.11", "C 4.58 2.75 13.83", "C 5.04 2.41 15.25", "H 6.74 4.74 10.76", "H 5.95 5.91 11.67", "H 5.07 3.17 11.04", "H 3.98 4.38 11.73", "H 6.54 3.29 13.06", "H 5.60 4.65 13.71", "H 4.49 1.82 13.24", "H 3.56 3.18 13.86", "H 6.05 1.97 15.25", "H 5.08 3.32 15.88", "H 4.36 1.70 15.75", "N 2.55 7.75 11.02", "C 3.58 7.91 12.05", "C 3.33 7.11 13.33", "C 4.42 7.31 14.39", "C 4.14 6.54 15.68", "H 1.62 8.04 11.34", "H 2.49 6.78 10.68", "H 3.66 8.99 12.30", "H 4.54 7.62 11.58", "H 2.35 7.40 13.76", "H 3.25 6.04 13.08", "H 4.51 8.39 14.62", "H 5.40 7.00 13.98", "H 3.20 6.88 16.15", "H 4.02 5.46 15.47", "H 4.94 6.66 16.42"]}, "run_times": ["rev-vdW-DF2 relaxation of a molecule in VASP, with the learned potential PET-MAD-S choosing the steps, 2 runs (16 atoms): 189 to 276 s each on 32 vCPUs (AMD EPYC).", "single points of a molecule in VASP, in rev-vdW-DF2, optB88-vdW, BEEF-vdW (16 atoms): 224 s on 32 vCPUs (AMD EPYC).", "single points of a molecule in VASP, in r²SCAN+rVV10 (16 atoms): 197 s on 32 vCPUs (Intel Xeon).", "search over packings with the learned potential PET-MAD-S and D3, 6 runs (82 to 100 atoms): 345 to 708 s each on 32 vCPUs (AMD EPYC, Intel Xeon).", "rev-vdW-DF2 relaxation in VASP, with the learned potential PET-MAD-S choosing the steps, 6 runs (52 to 100 atoms): 358 to 929 s each on 32 vCPUs (AMD EPYC, Intel Xeon).", "single points in VASP, in rev-vdW-DF2, optB88-vdW, BEEF-vdW, 2 runs (52 to 100 atoms): 733 to 2,656 s each on 32 vCPUs (AMD EPYC, Intel Xeon).", "single points in VASP, in r²SCAN+rVV10, 4 runs (26 to 100 atoms): 364 to 1,738 s each on 32 vCPUs (AMD EPYC, Intel Xeon).", "single points in VASP, in rev-vdW-DF2, with spin (100 atoms): 648 s on 32 vCPUs (AMD EPYC).", "search over packings with the learned potential PET-MAD-S and D3, 6 runs (36 to 42 atoms): 133 to 291 s each on 16 vCPUs (AMD EPYC).", "rev-vdW-DF2 relaxation in VASP, with the learned potential PET-MAD-S choosing the steps, 6 runs (26 to 42 atoms): 251 to 410 s each on 16 vCPUs (AMD EPYC, Intel Xeon).", "single points in VASP, in rev-vdW-DF2, optB88-vdW, BEEF-vdW, 2 runs (26 to 42 atoms): 473 to 479 s each on 16 vCPUs (AMD EPYC, Intel Xeon).", "single points in VASP, in rev-vdW-DF2, with spin (42 atoms): 417 s on 16 vCPUs (AMD EPYC)."]}